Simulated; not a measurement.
{"material": "amorphous Si₇₉Al₁₄La₇ oxide", "family": "silicate, aluminate and oxynitride glasses", "design": {"Al": 14, "Mg": 0, "Sr": 0, "La": 7, "Y": 0, "Sc": 0, "Ta": 0, "Ti": 0, "nitrogen": 0}, "nominal_atomic_percent": {"Si": 27.29, "Al": 4.84, "La": 2.42, "O": 65.46}, "method": "One small cell of this glass, which a learned potential quenched from the melt. r²SCAN in the DFT code relaxed the atoms without spin, in a cell whose volume the potential had set, and HSE06 was run on the result. A gap lies between a cell's highest filled and lowest empty levels at Γ, so tail and defect states count. The formation energy is from the elements' crystals and O₂ and N₂ molecules, with no correction. The quench is many orders of magnitude faster than any real melt's, and the glass has no hydrogen or pores, so a deposited film may be denser or lighter. This composition may crystallise or unmix when it is really melted.", "check_against_measurements": "None of these values has been checked against measurements.", "atoms_in_the_cell": {"Al": 4, "La": 2, "O": 53, "Si": 22}, "shows_crystalline_order": false, "formation_energy_ev_per_atom": -2.973, "r2scan_gap_ev": 3.433, "hse06_gap_ev": 5.595, "relaxation": {"converged": true, "steps": 6, "energy_change_ev": -0.076, "largest_force_left_ev_per_angstrom": 0.028}, "structure_from_the_learned_potential": {"cubic_cell_side_angstrom": 10.656, "positions_angstrom": {"Al": [[6.465, 2.287, 2.386], [1.61, 7.975, 5.211], [6.01, 7.681, 6.765], [9.641, 8.112, 0.899]], "La": [[3.221, 6.512, 9.83], [9.393, 6.796, 6.626]], "O": [[9.069, 10.271, 3.714], [9.853, 2.498, 7.026], [1.406, 0.083, 8.334], [5.268, 7.88, 5.273], [5.305, 4.946, 0.937], [7.484, 3.623, 7.472], [1.771, 1.089, 2.357], [6.673, 0.97, 3.724], [2.437, 5.946, 1.171], [7.875, 8.254, 1.105], [3.501, 0.676, 4.205], [2.922, 7.748, 4.087], [5.134, 6.566, 3.037], [2.446, 4.015, 5.881], [3.93, 0.081, 9.038], [5.694, 4.84, 9.081], [10.454, 8.553, 7.984], [10.429, 1.634, 0.821], [7.846, 2.239, 1.334], [7.798, 5.342, 10.524], [6.232, 3.897, 3.068], [4.905, 9.343, 3.156], [7.94, 0.469, 5.922], [3.696, 4.321, 2.867], [5.018, 8.317, 8.093], [9.773, 4.032, 0.562], [8.775, 2.412, 9.484], [1.405, 5.078, 3.555], [2.107, 8.295, 9.233], [5.005, 1.302, 2.043], [0.975, 1.782, 4.916], [9.055, 2.161, 4.438], [7.575, 8.585, 6.649], [9.542, 4.794, 8.633], [2.025, 8.868, 6.611], [4.848, 3.911, 6.884], [1.119, 9.981, 4.095], [6.121, 10.61, 7.651], [2.196, 1.559, 10.38], [8.679, 10.424, 8.263], [1.648, 3.47, 1.438], [10.416, 8.421, 2.38], [6.088, 9.621, 10.109], [10.086, 6.63, 0.001], [6.676, 6.033, 6.941], [10.493, 4.209, 5.341], [1.121, 6.353, 5.877], [2.81, 4.882, 8.362], [10.003, 9.434, 10.453], [8.096, 8.087, 9.194], [10.369, 8.201, 4.986], [2.934, 2.264, 7.879], [5.891, 7.093, 10.39]], "Si": [[8.936, 3.272, 8.135], [3.244, 3.772, 7.299], [5.137, 4.98, 2.587], [7.569, 10.165, 7.116], [6.239, 5.502, 10.434], [6.166, 4.587, 7.527], [9.347, 9.203, 9.047], [9.134, 2.522, 0.433], [1.319, 4.916, 5.151], [1.859, 0.782, 3.93], [2.263, 4.75, 2.207], [10.282, 2.588, 5.435], [2.609, 1.032, 8.901], [8.184, 0.782, 4.39], [4.82, 0.297, 3.266], [4.504, 7.863, 3.883], [5.2, 9.816, 8.734], [9.393, 5.261, 10.276], [6.994, 8.315, 10.443], [10.332, 9.245, 3.719], [1.352, 1.947, 1.052], [1.426, 9.119, 8.058]]}}, "structure_relaxed_by_dft": {"cubic_cell_side_angstrom": 10.656, "positions_angstrom": {"Al": [[6.46, 2.295, 2.379], [1.62, 7.961, 5.192], [5.992, 7.678, 6.782], [9.655, 8.129, 0.889]], "La": [[3.228, 6.536, 9.85], [9.407, 6.821, 6.618]], "O": [[9.062, 10.268, 3.717], [9.846, 2.491, 7.036], [1.422, 0.087, 8.314], [5.257, 7.869, 5.281], [5.294, 4.941, 0.927], [7.489, 3.621, 7.475], [1.77, 1.099, 2.362], [6.681, 0.985, 3.714], [2.407, 5.973, 1.191], [7.888, 8.249, 1.101], [3.494, 0.639, 4.201], [2.923, 7.734, 4.064], [5.137, 6.553, 3.034], [2.457, 4.017, 5.886], [3.922, 0.071, 9.047], [5.694, 4.84, 9.081], [10.443, 8.562, 7.969], [10.431, 1.626, 0.824], [7.846, 2.243, 1.329], [7.796, 5.346, 10.544], [6.234, 3.902, 3.057], [4.918, 9.335, 3.149], [7.926, 0.453, 5.925], [3.692, 4.317, 2.852], [4.996, 8.315, 8.102], [9.783, 4.036, 0.566], [8.783, 2.408, 9.493], [1.406, 5.076, 3.558], [2.084, 8.305, 9.228], [4.99, 1.314, 2.048], [0.974, 1.771, 4.922], [9.056, 2.145, 4.452], [7.569, 8.582, 6.646], [9.538, 4.794, 8.643], [2.02, 8.859, 6.59], [4.865, 3.91, 6.877], [1.115, 9.975, 4.092], [6.112, 10.595, 7.66], [2.193, 1.563, 10.376], [8.683, 10.444, 8.263], [1.64, 3.483, 1.429], [10.436, 8.421, 2.378], [6.075, 9.612, 10.126], [10.087, 6.643, 10.647], [6.678, 6.036, 6.959], [10.503, 4.191, 5.347], [1.103, 6.341, 5.871], [2.842, 4.904, 8.355], [10.011, 9.456, 10.444], [8.098, 8.107, 9.191], [10.37, 8.192, 4.961], [2.945, 2.272, 7.889], [5.892, 7.094, 10.385]], "Si": [[8.934, 3.273, 8.148], [3.259, 3.782, 7.309], [5.13, 4.973, 2.575], [7.565, 10.16, 7.13], [6.241, 5.507, 10.437], [6.172, 4.588, 7.54], [9.347, 9.208, 9.048], [9.148, 2.532, 0.443], [1.327, 4.903, 5.149], [1.859, 0.77, 3.928], [2.263, 4.762, 2.204], [10.28, 2.576, 5.445], [2.615, 1.036, 8.901], [8.169, 0.775, 4.396], [4.804, 0.285, 3.248], [4.515, 7.843, 3.88], [5.196, 9.804, 8.748], [9.39, 5.273, 10.284], [6.996, 8.309, 10.448], [10.327, 9.252, 3.707], [1.354, 1.954, 1.05], [1.437, 9.125, 8.041]]}}, "run_times": ["a learned potential's quench at 7 K/ps in LAMMPS, 4 melts to a run, 4 runs (400 to 402 atoms): 3,209 to 4,196 s each on 4 vCPUs (AMD EPYC, Intel Xeon).", "a learned potential's quench of 6 small cells in LAMMPS (81 atoms): 225 s on 4 vCPUs (AMD EPYC).", "r²SCAN relaxation, 6 runs (81 atoms): 45 to 60 s each on 16 vCPUs (AMD EPYC, Intel Xeon).", "r²SCAN single point, 6 runs (81 atoms): 5 to 12 s each on 16 vCPUs (AMD EPYC, Intel Xeon).", "HSE06 single point, 6 runs (81 atoms): 14 to 34 s each on 16 vCPUs (AMD EPYC, Intel Xeon)."]}